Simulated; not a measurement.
{"property": "nucleation of a metal on a surface: a small cluster", "metal": "Pd", "atoms": 2, "substrate": "bare Ge(100), with buckled dimers (p(2×2))", "series": ["Pd clusters on bare Ge(100), with buckled dimers (p(2×2)), by the number of atoms", "Clusters of 2 atoms on bare Ge(100), with buckled dimers (p(2×2)), by the metal", "Clusters of 2 Pd atoms, by the substrate"], "slab": "The slab was cut from the bulk crystal, with 7 atomic layers and an H-capped back. The lowest 2 layers and their H are held. Its cell has 72 atoms. The p(2×2) buckling stands in for the real face's closely related c(4×2).", "method": "Plane-wave PAW DFT, with a dipole correction, a 2×2 k-mesh shifted off Γ and 0.03 eV of Gaussian smearing, from which the energies are extrapolated to none. r²SCAN+rVV10 (cutoff 510 eV) chose the structures. PBEsol (510 eV) and rev-vdW-DF2 (510 eV) relaxed those again wherever they give a value, with no wider search. All are on r²SCAN+rVV10's lattice. HSE06+D3(BJ) (510 eV) gives single points on r²SCAN+rVV10's structures. In the DFT code each final energy had a search for lower electronic states with collinear spins, which doesn't try every magnetic order. There is no spin–orbit, zero-point or thermal term, and no vibrations were calculated. The free atom is in each method's lowest state, which needn't be the real atom's.", "search": "The learned potentials PET-MAD-S v1.6.0 and PET-OMat-S v1.0.0 (with D3) and a third one relaxed 486 random, grown and altered starts, some of them as deep as the lone adatom, and any that split or came within 4.3 Å of its periodic image was dropped. r²SCAN+rVV10 at 450 eV on a 1×1 k-mesh shifted off Γ began to relax 17 of their low structures, and went on with 8, of which 4 had the full settings. A potential also chose some of the relaxations' steps, but every structure here ends on DFT's own forces (at most 0.06 eV/Å, or 0.08 in the other relaxed methods). The lone adatom was relaxed from a structure that another search had found.", "definitions": "On the learned potentials most of this metal's clusters break bonds of this surface, so flat and heaped ones aren't compared. The energies are of the lowest structure that was met by relaxing clusters onto the surface, and include any reaction, so the binding against free atoms is only a lower bound. A positive binding is a gain.", "known_errors": "This method missed our own marks against measurements. In r²SCAN+rVV10, dimers' binding on metals had a median error of 47% (0.09 eV; always guessing the measured median gives 34%), too strong in 6 of 14, with the right sign in 10 of 11 changes over 0.1 eV. Lone atoms' binding, nearly all on metals, had a median error of 26% (0.53 eV; always guessing the measured median gives 15%), too strong in 21 of 26, with the right sign in 48 of 62 changes over 0.1 eV. Whether the flat cluster of six is the lower gave the observed wetting in 50 of 59 pairs, and wrongly said 'wets' in 9 and 'does not wet' in 0, while guessing that metals alone are wetted gets 50. No nitride, silica or passivated face was among these. A search of twice the effort from another seed, on 5 random pairs of this sort, ended over 0.1 eV lower for 3 of 10 structures and as much higher for 1 (by at most 0.6 eV, or 4% of that one's binding against free atoms).", "doubts": ["Bulk Pd is magnetic in r²SCAN+rVV10, which the real metal isn't.", "Some of these results are doubtful; see the notes after them."], "energies_eV": {"binding per atom, against lone adatoms": {"r²SCAN+rVV10": -0.14, "PBEsol": -0.16, "rev-vdW-DF2": -0.11, "HSE06+D3(BJ)": -0.05}, "energy per atom over the bulk metal": {"r²SCAN+rVV10": 0.1, "PBEsol": -0.15, "rev-vdW-DF2": -0.01}, "binding per atom, against free atoms": {"r²SCAN+rVV10": 4.34, "PBEsol": 4.6, "rev-vdW-DF2": 4.03, "HSE06+D3(BJ)": 3.76}}, "agreement_on_the_sign": {"binding per atom, against lone adatoms": "all 4 methods agree"}, "structures_in_r²SCAN+rVV10": {"surface_cell_ang": [[11.31, 0.0], [0.0, 11.31]], "lowest": {"shape": "a line", "distances_between_neighbours_ang": [2.83], "each_atom's_nearest_in_the_slab_ang": ["Ge 2.45, Ge 2.46, Ge 2.52, Ge 2.60, Ge 2.66, Ge 2.69", "Ge 2.46, Ge 2.48, Ge 2.62, Ge 2.75, Ge 2.77"], "heights_over_the_clean_slab's_highest_atom_but_H_ang": [-2.36, -2.83], "slab_bonds_parted": {"Ge–Ge": 2}, "largest_move_of_a_slab_atom_but_H_ang": 1.61, "bader_charge_e": -0.72, "atoms'_Hirshfeld_moments_muB": [0.0, 0.0], "moment_of_the_cell_muB": 0.0, "highest_filled_and_lowest_empty_level_on_the_mesh_from_the_vacuum_eV": [-4.82, -4.31], "binding_within_the_cluster_lifted_off_and_frozen_eV": 1.16, "binding_of_that_frozen_cluster_to_the_slab_eV": 7.52, "distance_to_its_periodic_image_ang": 8.8, "atoms_from_its_middle_ang": ["Pd 0.51 -1.30 0.24", "Pd -0.51 1.30 -0.24"], "nearest_slab_atoms_ang": ["Ge -0.45 -0.84 -1.97", "Ge -1.81 3.38 -0.28", "Ge 1.90 0.70 -0.16", "Ge 2.67 -1.27 1.54", "Ge -1.04 -0.08 1.93", "Ge -0.32 -3.68 1.07", "Ge 0.55 -2.02 2.83", "Ge -1.84 -2.32 -0.59", "Ge -1.08 2.41 2.24", "Ge 1.34 2.51 1.65", "Ge -3.21 1.97 -1.77"]}}, "states_in_HSE06+D3(BJ)": {"lowest": {"moment_of_the_cell_muB": 0.0, "highest_filled_and_lowest_empty_level_on_the_mesh_from_the_vacuum_eV": [-4.86, -4.09]}, "clean slab": {"band_edges_from_the_vacuum_on_a_2x2_mesh_through_Gamma_eV": [-5.05, -4.41]}}, "lone_adatom": {"binding_against_the_free_atom_eV": {"r²SCAN+rVV10": 4.48, "PBEsol": 4.76, "rev-vdW-DF2": 4.14, "HSE06+D3(BJ)": 3.81}, "in_r²SCAN+rVV10": {"each_atom's_nearest_in_the_slab_ang": ["Ge 2.46, Ge 2.49, Ge 2.51, Ge 2.55, Ge 2.56, Ge 2.58"], "heights_over_the_clean_slab's_highest_atom_but_H_ang": [-2.33], "slab_bonds_parted": {"Ge–Ge": 1}, "largest_move_of_a_slab_atom_but_H_ang": 0.59, "bader_charge_e": -0.47, "atoms'_Hirshfeld_moments_muB": [0.0], "moment_of_the_cell_muB": 0.0, "highest_filled_and_lowest_empty_level_on_the_mesh_from_the_vacuum_eV": [-4.95, -4.29]}}, "free_atom's_unpaired_electrons": {"r²SCAN+rVV10": 0.0, "PBEsol": 0.0, "rev-vdW-DF2": 0.0, "HSE06+D3(BJ)": 0.0}, "bulk_metal_cohesive_energy_eV": {"r²SCAN+rVV10": 4.44, "PBEsol": 4.44, "rev-vdW-DF2": 4.02}, "clean_slab_in_r²SCAN+rVV10": {"band_edges_from_the_vacuum_on_a_2x2_mesh_through_Gamma_eV": [-4.95, -4.65]}, "notes_on_the_results": {"doubts": ["The lone adatom lies 2.3 Å below the slab's highest atom but H, and so in the surface or a hollow of it.", "An atom of the lowest cluster lies 2.8 Å below the slab's highest atom but H, and so in the surface or a hollow of it.", "The cluster that the energies use lies wholly beneath the slab's top layer, so they say nothing of how the metal binds to this surface or wets it.", "On the learned potentials, bonds of the slab parted under 88% of the clusters of four that were let down on it. Such structures are many, so a lower one may well have been missed, for the lone adatom too."]}, "run_times": ["relaxations with a learned potential, and not DFT, 3 runs (73 to 74 atoms): 3 to 5 s each on one shared H100.", "search for a cluster's structures on the learned potential PET-MAD-S v1.6.0, 2 runs (73 to 74 atoms): 157 to 425 s each on 8 vCPUs (Intel Xeon).", "search for a cluster's structures on the learned potential PET-OMat-S v1.0.0, 2 runs (73 to 74 atoms): 235 to 580 s each on 8 vCPUs (AMD EPYC).", "r²SCAN+rVV10 points of a first look at a cluster, in the DFT code, 10 runs (73 to 74 atoms): 111 to 411 s each on 8 vCPUs (AMD EPYC, AMD EPYC 9755, Intel Xeon).", "r²SCAN+rVV10 points of a first look at a cluster (first steps chosen on PET-MAD-S v1.6.0, corrected to them), in the DFT code, 4 runs (73 to 74 atoms): 149 to 298 s each on 8 vCPUs (AMD EPYC 9755, Intel Xeon).", "r²SCAN+rVV10 points of a first look at a cluster (first steps chosen on PET-OMat-S v1.0.0, corrected to them), in the DFT code, 6 runs (73 to 74 atoms): 180 to 535 s each on 8 vCPUs (AMD EPYC, AMD EPYC 9755, Intel Xeon).", "r²SCAN+rVV10 points that relax a cluster (first steps chosen on PET-OMat-S v1.0.0, corrected to them), in the DFT code, 4 runs (73 to 74 atoms): 63 to 221 s each on 8 vCPUs (AMD EPYC, Intel Xeon).", "r²SCAN+rVV10 points that relax a cluster, in the DFT code (74 atoms): 118 s on 8 vCPUs (Intel Xeon).", "r²SCAN+rVV10 points that relax a cluster (first steps chosen on PET-MAD-S v1.6.0, corrected to them), in the DFT code (74 atoms): 117 s on 8 vCPUs (Intel Xeon).", "r²SCAN+rVV10 points that relax a cluster, with the search for lower states (first steps chosen on PET-OMat-S v1.0.0, corrected to them), in the DFT code, 3 runs (73 to 74 atoms): 391 to 1,290 s each on 16 vCPUs (AMD EPYC, Intel Xeon).", "r²SCAN+rVV10 points that relax a cluster, with the search for lower states, in the DFT code, 2 runs (73 to 74 atoms): 422 to 522 s each on 16 vCPUs (Intel Xeon).", "search for a cluster's structures at the lone adatom's depth, on the learned potential PET-MAD-S v1.6.0, 3 runs (74 atoms): 74 to 101 s each on 16 vCPUs (AMD EPYC, Intel Xeon).", "search for a cluster's structures at the lone adatom's depth, on the learned potential PET-OMat-S v1.0.0, 3 runs (74 atoms): 66 to 84 s each on 16 vCPUs (AMD EPYC, Intel Xeon).", "r²SCAN+rVV10 points of a first look at a cluster (first steps chosen on PET-OMat-S v1.0.0, corrected to them), in the DFT code, 3 runs (74 atoms): 17 to 22 s each on one H100.", "r²SCAN+rVV10 points that relax a cluster (first steps chosen on PET-OMat-S v1.0.0, corrected to them), in the DFT code, 2 runs (74 atoms): 18 to 26 s each on one H100.", "r²SCAN+rVV10 points of a first look at a cluster (first steps chosen on PET-MAD-S v1.6.0, corrected to them), in the DFT code, 2 runs (74 atoms): 23 s each on one H100.", "r²SCAN+rVV10 points that relax a cluster (first steps chosen on PET-MAD-S v1.6.0, corrected to them), in the DFT code (74 atoms): 15 s on one H100.", "r²SCAN+rVV10 points that relax a cluster, with the search for lower states (first steps chosen on PET-OMat-S v1.0.0, corrected to them), in the DFT code (74 atoms): 35 s on one H100.", "PBEsol points that relax a cluster, with the search for lower states (first steps chosen on PET-OMat-S v1.0.0, corrected to them), in the DFT code (74 atoms): 35 s on one H100.", "rev-vdW-DF2 points that relax a cluster, with the search for lower states (first steps chosen on PET-OMat-S v1.0.0, corrected to them), in the DFT code (74 atoms): 30 s on one H100.", "HSE06+D3(BJ) single point of a cluster on its slab, with the search for lower states, in the DFT code, 2 runs (73 to 74 atoms): 48 to 54 s each on one H100.", "r²SCAN+rVV10 single points of a cluster lifted off its slab, with the search for lower states, in the DFT code (2 atoms): 11 s on one H100.", "r²SCAN+rVV10 relaxation of a clean slab (72 atoms): 172 s on 16 vCPUs (AMD EPYC).", "test of whether clusters break a slab's bonds, on the learned potential PET-MAD-S v1.6.0 (76 atoms): 133 s on 4 vCPUs (Intel Xeon).", "test of whether clusters break a slab's bonds, on the learned potential PET-OMat-S v1.0.0 (76 atoms): 147 s on 4 vCPUs (AMD EPYC).", "drawing of a cluster's random starts, 5 runs (73 to 75 atoms): 2 to 3 s each on 4 vCPUs (Intel Xeon).", "PBEsol relaxation of a clean slab, 2 runs (72 atoms): 30 to 645 s each on 16 vCPUs (AMD EPYC, Intel Xeon).", "PBEsol points that relax a cluster, with the search for lower states (first steps chosen on PET-OMat-S v1.0.0, corrected to them), in the DFT code (73 atoms): 184 s on 16 vCPUs (AMD EPYC).", "rev-vdW-DF2 relaxation of a clean slab, 2 runs (72 atoms): 38 to 236 s each on 16 vCPUs (AMD EPYC).", "rev-vdW-DF2 points that relax a cluster, with the search for lower states (first steps chosen on PET-OMat-S v1.0.0, corrected to them), in the DFT code (73 atoms): 1,064 s on 16 vCPUs (Intel Xeon).", "HSE06+D3(BJ) single point of a cluster on its slab, with the search for lower states, in the DFT code (73 atoms): 1,690 s on 32 vCPUs (Intel Xeon).", "r²SCAN+rVV10 points that relax a cluster, with the search for lower states, in the DFT code (73 atoms): 23 s on one H100.", "PBEsol points that relax a cluster, with the search for lower states, in the DFT code (73 atoms): 22 s on one H100.", "rev-vdW-DF2 points that relax a cluster, with the search for lower states, in the DFT code (73 atoms): 19 s on one H100.", "r²SCAN+rVV10 single point of a clean slab, with the search for lower states, in the DFT code (72 atoms): 139 s on 16 vCPUs (AMD EPYC).", "r²SCAN+rVV10 states of a free atom in the DFT code (1 atoms): 108 s on 8 vCPUs (AMD EPYC).", "r²SCAN+rVV10 relaxation of a bulk metal in the DFT code (1 atoms): 13 s on 8 vCPUs (AMD EPYC).", "r²SCAN+rVV10 single point of a clean slab, for its band edges, in the DFT code (72 atoms): 9 s on one H200.", "PBEsol single point of a clean slab, with the search for lower states, in the DFT code (72 atoms): 320 s on 16 vCPUs (Intel Xeon).", "PBEsol states of a free atom in the DFT code (1 atoms): 21 s on 8 vCPUs (AMD EPYC).", "PBEsol relaxation of a bulk metal in the DFT code (1 atoms): 9 s on 8 vCPUs (AMD EPYC).", "rev-vdW-DF2 single point of a clean slab, with the search for lower states, in the DFT code (72 atoms): 114 s on 16 vCPUs (AMD EPYC).", "rev-vdW-DF2 states of a free atom in the DFT code (1 atoms): 38 s on 8 vCPUs (AMD EPYC).", "rev-vdW-DF2 relaxation of a bulk metal in the DFT code (1 atoms): 10 s on 8 vCPUs (AMD EPYC).", "HSE06+D3(BJ) single point of a clean slab, with the search for lower states, in the DFT code (72 atoms): 42 s on one H200.", "HSE06+D3(BJ) states of a free atom in the DFT code (1 atoms): 50 s on 8 vCPUs (Intel Xeon).", "HSE06+D3(BJ) single point of a clean slab, for its band edges, in the DFT code (72 atoms): 19 s on one H200."]}